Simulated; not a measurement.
{"series": "Ideal strengths of fluorite-type SrF2", "what_changes": "the load", "about": "These values are gathered from the members' own records, and the series may have further members that aren't given here. A pair of members is compared in the methods that have both. The methods disagree on it if two put it in opposite orders, each by more than any stated margin, and it's otherwise too close to tell if one is within that margin. Signs are counted likewise. A percentage is null where the mean size is within the margin. Agreement between methods doesn't show that they're right.", "quantities": [{"quantity": "the peak stress, in GPa", "methods_and_checks": [{"for": ["tension along [1 0 0]", "tension along [1 1 0]", "tension along [1 1 1]"], "about": "The ideal strength is the first peak of the true stress against the engineering strain, along a path that keeps the cell's periodicity and the symmetry that the load leaves. It is an upper bound for a crystal with no defects, and real ones usually fail far below it. Each functional followed its own path in VASP 6.6.1 (a patched build), but any value of HSE06's is an estimate from a single point. On the cases calculated so far, the main method missed its check against published measurements, most of them taken from abstracts or at second hand: the limit in tension should be at least the strength of the best whiskers, nanowires and sheets, and was 2.4 times that at the median of 31 axes. But it was over 10% below in 5, mostly fcc metals along [1 1 0], whose measurements are themselves doubtful. Over all, the order was right in 84% of the pairs whose measurements differ by over 30%."}, {"for": ["shear on (0 0 1) along [1 0 0]", "shear on (0 0 1) along [1 1 0]", "shear on (1 1 1) along [1 1 -2]"], "about": "The ideal strength is the first peak of the true stress against the engineering strain, along a path that keeps the cell's periodicity and the symmetry that the load leaves. It is an upper bound for a crystal with no defects, and real ones usually fail far below it. Each functional followed its own path in VASP 6.6.1 (a patched build), but any value of HSE06's is an estimate from a single point. On the cases calculated so far, the main method missed its check against published measurements, most of them taken from abstracts or at second hand: a crystal's lowest limit in shear differed from the stress at an indenter's first pop-in by 38% (1.9 GPa) at the median of 22 crystals, and was the higher in 12, and the order was right in 83% of the pairs whose measurements differ by over 30%."}], "members": [{"member": "tension along [1 0 0]", "note": "In r²SCAN the path becomes unstable at about 15.4% strain and 15.5 GPa, which is 44% of its highest stress, by a soft phonon at q = (1, 0, 0). Beyond that the crystal would leave this path. It may fail there, or turn into a less symmetric form that carries more, which wasn't followed.", "r2SCAN": 35.0, "PBEsol": 34.1, "RPBE": 26.5, "HSE06": 34.1}, {"member": "tension along [1 1 0]", "note": "In r²SCAN the path becomes unstable at about 14.1% strain and 9.58 GPa, which is 82% of its highest stress, by a soft phonon at q = (1, 0, 0). Beyond that the crystal would leave this path. It may fail there, or turn into a less symmetric form that carries more, which wasn't followed.", "r2SCAN": 11.6, "PBEsol": 10.8, "RPBE": 7.03, "HSE06": 10.2}, {"member": "tension along [1 1 1]", "r2SCAN": 7.15, "PBEsol": 6.4, "RPBE": 3.72, "HSE06": 5.97}, {"member": "shear on (0 0 1) along [1 0 0]", "note": "In r²SCAN the path becomes unstable at about 26.2% strain and 8.23 GPa, which is 81% of its highest stress, by a soft phonon at q = (0, 0, 1). Beyond that the crystal would leave this path. It may fail there, or turn into a less symmetric form that carries more, which wasn't followed.", "r2SCAN": 10.2, "PBEsol": 9.52, "RPBE": 6.33, "HSE06": 9.84}, {"member": "shear on (0 0 1) along [1 1 0]", "note": "In r²SCAN the path becomes unstable at about 21.8% strain and 5.89 GPa, which is 93% of its highest stress, by a soft phonon at q = (0, 0, 1). Beyond that the crystal would leave this path. It may fail there, or turn into a less symmetric form that carries more, which wasn't followed.", "r2SCAN": 6.34, "PBEsol": 5.86, "RPBE": 3.59, "HSE06": 5.87}, {"member": "shear on (1 1 1) along [1 1 -2]", "note": "In r²SCAN the path becomes unstable at about 23.2% strain and 8.65 GPa, which is 81% of its highest stress, by a soft phonon at q = (1, 0, 0). Beyond that the crystal would leave this path. It may fail there, or turn into a less symmetric form that carries more, which wasn't followed.", "r2SCAN": 10.7, "PBEsol": 9.46, "RPBE": 5.62, "HSE06": 9.82}], "agreement": {"margin": 0.2, "all methods": {"on_each_member's_sign": {"agree": 6, "disagree": 0}, "on_each_pair's_order": {"agree": 13, "disagree": 1, "too_close_to_tell": 1}}, "PBEsol against r2SCAN": {"on_each_member's_sign": {"agree": 6, "disagree": 0}, "on_each_pair's_order": {"agree": 14, "disagree": 0, "too_close_to_tell": 1}, "mean_difference": -0.808, "mean_absolute_difference_as_percent_of_the_mean_size": 6.0, "mean_absolute_difference_in_changes_between_members_as_percent_of_their_mean_size": 2.9}, "RPBE against r2SCAN": {"on_each_member's_sign": {"agree": 6, "disagree": 0}, "on_each_pair's_order": {"agree": 13, "disagree": 1, "too_close_to_tell": 1}, "mean_difference": -4.7, "mean_absolute_difference_as_percent_of_the_mean_size": 34.8, "mean_absolute_difference_in_changes_between_members_as_percent_of_their_mean_size": 21.9}, "HSE06 against r2SCAN": {"on_each_member's_sign": {"agree": 6, "disagree": 0}, "on_each_pair's_order": {"agree": 13, "disagree": 0, "too_close_to_tell": 2}, "mean_difference": -0.865, "mean_absolute_difference_as_percent_of_the_mean_size": 6.4, "mean_absolute_difference_in_changes_between_members_as_percent_of_their_mean_size": 4.7}}}, {"quantity": "the strain at the peak, in per cent", "methods_and_checks": [{"for": ["tension along [1 0 0]", "tension along [1 1 0]", "tension along [1 1 1]"], "about": "The ideal strength is the first peak of the true stress against the engineering strain, along a path that keeps the cell's periodicity and the symmetry that the load leaves. It is an upper bound for a crystal with no defects, and real ones usually fail far below it. Each functional followed its own path in VASP 6.6.1 (a patched build), but any value of HSE06's is an estimate from a single point. On the cases calculated so far, the main method missed its check against published measurements, most of them taken from abstracts or at second hand: the limit in tension should be at least the strength of the best whiskers, nanowires and sheets, and was 2.4 times that at the median of 31 axes. But it was over 10% below in 5, mostly fcc metals along [1 1 0], whose measurements are themselves doubtful. Over all, the order was right in 84% of the pairs whose measurements differ by over 30%."}, {"for": ["shear on (0 0 1) along [1 0 0]", "shear on (0 0 1) along [1 1 0]", "shear on (1 1 1) along [1 1 -2]"], "about": "The ideal strength is the first peak of the true stress against the engineering strain, along a path that keeps the cell's periodicity and the symmetry that the load leaves. It is an upper bound for a crystal with no defects, and real ones usually fail far below it. Each functional followed its own path in VASP 6.6.1 (a patched build), but any value of HSE06's is an estimate from a single point. On the cases calculated so far, the main method missed its check against published measurements, most of them taken from abstracts or at second hand: a crystal's lowest limit in shear differed from the stress at an indenter's first pop-in by 38% (1.9 GPa) at the median of 22 crystals, and was the higher in 12, and the order was right in 83% of the pairs whose measurements differ by over 30%."}], "members": [{"member": "tension along [1 0 0]", "note": "In r²SCAN the path becomes unstable at about 15.4% strain and 15.5 GPa, which is 44% of its highest stress, by a soft phonon at q = (1, 0, 0). Beyond that the crystal would leave this path. It may fail there, or turn into a less symmetric form that carries more, which wasn't followed.", "r2SCAN": 50.0, "PBEsol": 50.0, "RPBE": 47.5}, {"member": "tension along [1 1 0]", "note": "In r²SCAN the path becomes unstable at about 14.1% strain and 9.58 GPa, which is 82% of its highest stress, by a soft phonon at q = (1, 0, 0). Beyond that the crystal would leave this path. It may fail there, or turn into a less symmetric form that carries more, which wasn't followed.", "r2SCAN": 25.0, "PBEsol": 25.0, "RPBE": 22.5}, {"member": "tension along [1 1 1]", "r2SCAN": 15.0, "PBEsol": 15.0, "RPBE": 12.5}, {"member": "shear on (0 0 1) along [1 0 0]", "note": "In r²SCAN the path becomes unstable at about 26.2% strain and 8.23 GPa, which is 81% of its highest stress, by a soft phonon at q = (0, 0, 1). Beyond that the crystal would leave this path. It may fail there, or turn into a less symmetric form that carries more, which wasn't followed.", "r2SCAN": 42.0, "PBEsol": 42.0, "RPBE": 38.5}, {"member": "shear on (0 0 1) along [1 1 0]", "note": "In r²SCAN the path becomes unstable at about 21.8% strain and 5.89 GPa, which is 93% of its highest stress, by a soft phonon at q = (0, 0, 1). Beyond that the crystal would leave this path. It may fail there, or turn into a less symmetric form that carries more, which wasn't followed.", "r2SCAN": 28.0, "PBEsol": 26.5, "RPBE": 22.8}, {"member": "shear on (1 1 1) along [1 1 -2]", "note": "In r²SCAN the path becomes unstable at about 23.2% strain and 8.65 GPa, which is 81% of its highest stress, by a soft phonon at q = (1, 0, 0). Beyond that the crystal would leave this path. It may fail there, or turn into a less symmetric form that carries more, which wasn't followed.", "r2SCAN": 31.5, "PBEsol": 28.0, "RPBE": 23.2}], "agreement": {"margin": 2.0, "all methods": {"on_each_member's_sign": {"agree": 6, "disagree": 0}, "on_each_pair's_order": {"agree": 12, "disagree": 0, "too_close_to_tell": 3}}, "PBEsol against r2SCAN": {"on_each_member's_sign": {"agree": 6, "disagree": 0}, "on_each_pair's_order": {"agree": 13, "disagree": 0, "too_close_to_tell": 2}, "mean_difference": -0.833, "mean_absolute_difference_as_percent_of_the_mean_size": 2.6, "mean_absolute_difference_in_changes_between_members_as_percent_of_their_mean_size": 9.6}, "RPBE against r2SCAN": {"on_each_member's_sign": {"agree": 6, "disagree": 0}, "on_each_pair's_order": {"agree": 12, "disagree": 0, "too_close_to_tell": 3}, "mean_difference": -4.08, "mean_absolute_difference_as_percent_of_the_mean_size": 12.8, "mean_absolute_difference_in_changes_between_members_as_percent_of_their_mean_size": 16.6}}}]}